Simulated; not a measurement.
{"what": "One Ar atom of 15 eV hits Si₀.₅Ge₀.₅(100)-(2×1), with one Cl on each dimer atom, along the normal, as an ion from a plasma would", "aimed_at": "a point 0.1 Å from the highest atom, which is Cl", "series": "Other records change one of the energy, the projectile, the angle, the aim and the surface.", "method": "Born–Oppenheimer dynamics on r²SCAN forces from plane-wave PAW DFT in VASP, at a cutoff of 400 eV, with the PAW files Si_GW, Ge_d, H_GW, Cl_h and Ar_GW, the Γ point, Gaussian smearing of 0.08 eV and no dipole correction. Our script moved the atoms by velocity Verlet, with a varying time step. The slab was relaxed in r²SCAN, to forces of 0.04 eV/Å, and starts at rest, with no thermal or zero-point motion. The Ar arrives as a neutral atom with 15 eV far from the surface, and stands for an ion that has been neutralised on its way in. The atoms at the slab's back are on weak springs, with friction and a mass of at least 16 daltons, so that they take up the shock as a deep solid would. Atoms over 6.3 Å to the side of the first contact have a weaker friction, which takes up what would have spread sideways, unless the projectile has touched them or they're off their sites. Spin-polarised states are tried as atoms come loose. They're also tried every 70 steps while a bond is broken. From 261 fs on, up to 32 more trials come every four steps while a recoil of B, C, N, O, S, Se, Mo or W that has been torn from its bonds has no moment, or has come back with a high spin (when a lower one is tried), and up to 20 of them every ten steps while a bond is broken and there's no spin. A torn recoil counts as loose. If a trial's state is lower, and the atom or group that gains the moment is loose, that gets the difference back as motion, having been pulled back by too high a state. Otherwise the difference is lost. Whatever comes clear of the slab is taken out of the cell, and its energy is corrected for the rest of its way by calculating it and the slab apart. The run ends 60 fs after the last atom had 1 eV or was on its way out, or at a limit of time or steps. It goes on for up to 510 fs after the hardest collision while a halogen, or a projectile heavier than He, is driven in and most of the energy is potential, since it may then rebound. This one first stopped at 261 fs, and was continued in case a displaced atom had been slow only at its turning point. If a bond has changed, an atom other than H is over 2 Å from its place, or the slab has gained or lost an atom, it's then relaxed with its back held, which is a sudden quench.", "surface": "The slab was cut from the bulk crystal, with 7 atomic layers and an H-capped back. The lowest 2 layers and their H are held. The alloy is one random arrangement, with each layer half Ge and every dimer Si–Ge, whereas Ge gathers at a real face. For this impact it was repeated sideways, to 2 times the area. The cell is Ge₅₆Si₅₆Cl₁₆H₃₂, over 245 Å², and 11.2 Å thick. Here only 64 atoms count as its back, and the rest are free.", "known_errors": "This is one trajectory, and no yield or mean. The first collision changes smoothly with the aim and the energy, but what leaves and what damage stays can change wholly with a shift of a few tenths of an Å, as a real surface's vibrations would bring. The surface is undamaged, where one under a plasma is soon disordered. The electrons stay in their ground state, so an ion's neutralisation energy and any heating of the electrons are left out. The usual cells' sizes and frictions were tested with the learned potential NEP89 and a ZBL repulsion, on 780 impacts of Ar at 25 to 75 eV on 13 surfaces, against cells of about 800 to 1,500 atoms, which for the amorphous ones were wider but no deeper. The projectile's fate was the same in 97%, and the energy that it kept differed by a mean 0.4% of the impact's. Where either cell lost an atom off its top, both lost as many in about 70%. The counts of broken bonds differed by 28% of their mean. This sort of impact hasn't been checked against measurements.", "depths": "Depths count down from the host's top, which is the highest atom of its own elements in the slab at rest, outside any loose molecule, and are negative above that. Bonds are judged by distance.", "first_atoms_near_the_line_of_flight_in_r²SCAN": [{"atom": "Cl", "depth_Å": -2.04, "off_the_line_by_Å": 0.1, "bonded_to": "1 Ge", "its_shortest_bond_Å": 2.17, "Bader_charge_e": -0.52}, {"atom": "Ge", "depth_Å": 0.01, "off_the_line_by_Å": 0.75, "bonded_to": "2 Ge, 1 Si and 1 Cl", "its_shortest_bond_Å": 2.17, "Bader_charge_e": 0.43}, {"atom": "Ge", "depth_Å": 1.28, "off_the_line_by_Å": 1.86, "bonded_to": "1 Ge and 3 Si", "its_shortest_bond_Å": 2.39, "Bader_charge_e": -0.3}, {"atom": "Si", "depth_Å": 3.93, "off_the_line_by_Å": 2.0, "bonded_to": "3 Ge and 1 Si", "its_shortest_bond_Å": 2.37, "Bader_charge_e": 0.27}], "outcome_in_r²SCAN": "The Ar is reflected, and keeps 1.35 eV (9.0% of its energy). Nothing else leaves within 540 fs. No bond is left broken or new.", "the_trajectory_in_r²SCAN": {"fs": 540, "steps": 190, "the_projectile's_greatest_depth_Å": -3.38, "its_closest_approaches_Å": {"Cl": 1.75}, "what_came_clear": [{"what": "Ar", "through": "the top", "clear_after_fs": 87, "kinetic_energy_far_away_eV": 1.35, "degrees_from_the_normal": 22, "turned_by_degrees": 158, "cost_of_the_rest_of_its_way_when_taken_out_eV": 0.02}], "greatest_kinetic_energy_of_one_of_the_slab's_atoms_eV": {"Si": {"in_the_trajectory": 1.01, "from_a_head-on_collision_of_two_free_atoms": 14.54}, "Ge": {"in_the_trajectory": 8.45, "from_a_head-on_collision_of_two_free_atoms": 13.74}, "Cl": {"in_the_trajectory": 5.34, "from_a_head-on_collision_of_two_free_atoms": 14.95}}, "where_the_energy_is_at_the_end_eV": {"the_motion_of_all_that_left": 1.35, "the_motion_of_all_that_stayed": 4.27, "potential_energy": 6.44, "taken_up_by_friction": 3.21, "lost_by_the_total's_error": -0.27}, "some_steps": {"columns": ["fs", "the projectile's depth, Å", "its kinetic energy, eV", "its nearest atom, Å", "the slab's kinetic energy, eV", "the potential energy, eV"], "rows": [[1.3, -5.73, 15.01, "Cl 3.69", 0.0, -0.01], [8.9, -5.08, 14.94, "Cl 3.04", 0.0, 0.06], [16.6, -4.43, 14.02, "Cl 2.40", 0.02, 0.97], [25.1, -3.79, 8.33, "Cl 1.85", 0.83, 5.87], [29.5, -3.56, 3.62, "Cl 1.75", 2.96, 8.48], [54.4, -3.58, 1.01, "Cl 2.58", 11.64, 2.42], [81.0, -4.19, 1.38, "Cl 3.81", 8.22, 5.52], [123.0, null, null, null, 4.12, 9.64], [501.0, null, null, null, 4.86, 6.12]]}}, "the_hardest_collision": {"about": "The step with the greatest force on the projectile, before anything had left. Its potential energy counts from the slab at rest and the projectile far away, and is a single point in each method on r²SCAN's structures. ", "fs": 29.5, "depth_Å": -3.56, "nearest_atom": "Cl", "distance_Å": 1.75, "r²SCAN_force_eV_per_Å": 22.8, "the_projectile's_kinetic_energy_eV": 3.62, "potential_energy_eV": {"r²SCAN": 8.48, "r²SCAN+rVV10": 8.39, "PBEsol": 7.86, "RPBE": 8.63}, "the_methods'_spread": "0.77 eV, which is 5% of the impact's energy"}, "starting_structure": {"about": "36 atoms at and beneath the first contact, relaxed in r²SCAN. All places are in Cartesian Å, with x and y from the aim, and z from the host's top. The line of flight crosses x = y = 0 at z = 2.03.", "cell": [[11.067, 11.067, 0.0], [-11.067, 11.067, 0.0], [0.0, 0.0, 25.2]], "r²SCAN_gap_on_these_k-points_eV": 1.31, "atoms": ["Cl -0.10 -0.03 2.04", "Cl 5.42 -0.19 2.00", "Cl -5.65 -0.19 2.00", "Cl -0.11 5.44 1.97", "Cl -0.11 -5.63 1.97", "Cl 2.65 2.66 1.93", "Cl -2.87 -2.94 1.90", "Cl -2.81 2.75 1.90", "Cl 2.68 -2.81 1.85", "Si 2.19 3.16 0.00", "Ge -0.61 0.45 -0.01", "Si -2.33 2.22 -0.02", "Si -3.35 -2.43 -0.02", "Ge -5.10 -0.70 -0.04", "Ge 5.97 -0.70 -0.04", "Ge 0.45 4.90 -0.06", "Si 3.18 -3.34 -0.07", "Ge -1.53 -1.46 -1.21", "Ge -4.15 1.22 -1.21", "Ge 3.99 4.09 -1.22", "Si 1.41 -4.32 -1.25", "Ge 1.29 1.35 -1.28", "Si -1.40 3.97 -1.30", "Si -4.26 -4.18 -1.30", "Si 4.13 -1.58 -1.32", "Ge -0.03 -2.89 -2.53", "Si 2.73 -0.11 -2.58", "Si -0.09 2.66 -2.77", "Ge -2.83 -0.10 -2.78", "Si 1.35 -1.48 -3.93", "Ge -1.46 -4.28 -3.99", "Si 4.07 1.25 -4.02", "Si -1.43 1.29 -4.08", "Ge 1.29 4.02 -4.16", "Ge -4.25 -1.50 -4.16", "Ge -0.04 -0.13 -5.36"]}, "run_times": ["r²SCAN relaxation in VASP (160 atoms): 1,441 s on 32 vCPUs (AMD EPYC).", "single points of a free atom or molecule in VASP, in several spin states (r²SCAN) (1 atoms): 32 s on 16 vCPUs (AMD EPYC).", "a leg of a r²SCAN trajectory in VASP, 4 runs (161 atoms): 6,006 to 7,361 s each on 32 vCPUs (AMD EPYC, Intel Xeon).", "r²SCAN relaxation in VASP, after an impact (160 atoms): 5,624 s on 32 vCPUs (AMD EPYC).", "single points in VASP (r²SCAN, r²SCAN+rVV10, PBEsol, RPBE), 2 runs (160 to 161 atoms): 435 to 492 s each on 32 vCPUs (AMD EPYC).", "single points of a free atom or molecule in VASP, in several spin states (r²SCAN, r²SCAN+rVV10, PBEsol, RPBE) (1 atoms): 54 s on 16 vCPUs (AMD EPYC).", "r²SCAN single point in VASP, with Bader's charges by critic2 (160 atoms): 455 s on 32 vCPUs (AMD EPYC)."]}